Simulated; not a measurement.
{"formula": "Rb2Al2P2O", "space_group": "C2/m", "property": "band gap", "method": {"name": "HSE06, without phonons or spin–orbit coupling, but for the values that name the coupling", "program": "dft", "known_error": "In our tests on 150 semiconductors to which it gave 1 to 4 eV, HSE06 missed the measured gap by 0.3 eV on average, and was up to about 1 eV too narrow in ionic ones."}, "notes": ["Coordinates of k are in the reciprocal axes of the conventional cell."], "structure": {"cell": {"a": 11.508, "b": 3.919, "c": 8.082, "beta": 119.69}, "sites": [["Rb", "4i", 0.4348, 0, 0.6564], ["Al", "4i", 0.1678, 0, 0.0506], ["P", "4i", 0.2072, 0, 0.7822], ["O", "2a", 0, 0, 0]], "relaxed_in": "r²SCAN", "starting_structure": "a guess, made by putting other elements into another crystal's structure, and relaxing or resizing it with learned potentials"}, "values": {"band_gap_eV": 2.88, "gap_type": "indirect", "valence_top_at": "Γ", "conduction_bottom_at": "zone-boundary point k = (1, 0, 0)", "least_direct_gap_eV": 2.95, "least_direct_gap_at": "zone-boundary point k = (1, 0, 0)", "band_gap_with_spin_orbit_eV": 2.88}, "ground_state": {"method": "r²SCAN", "program": "dft", "energy_above_hull_meV_per_atom": 4, "band_gap_eV": 2.49, "magnetic_order": "none"}, "notes_on_the_results": {"notes": ["Spin–orbit coupling doesn't change the gap in r²SCAN on this structure, and so is taken not to change HSE06's."]}, "run_times": {"this_property": ["HSE06 single point with band energies (7 atoms, 72 k-points, bands at 2 k-points): 5 s on 16 vCPUs (AMD EPYC).", "r²SCAN+SOC single point with band energies (7 atoms, 60 k-points, with a search for the band edges over many further k-points): 11 s on 16 vCPUs (Intel Xeon).", "Together these used 4.3 vCPU-minutes.", "Of these, the runs added for a study of the band edges with spin–orbit coupling (methods run: r²SCAN+SOC) used 2.9 vCPU-minutes.", "A calculation may also rest on runs that weren't added for it."]}}